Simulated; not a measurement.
{"formula": "Fr2BeTe2", "space_group": "Ibam", "property": "Bader charges", "method": {"name": "r²SCAN+rVV10, with Bader's analysis of the density", "program": "our DFT code", "known_error": "In our tests on over 100 crystals, our DFT code's and VASP's mean charges of an element differed by 0.01 e in the median, and by about 0.3 e at most, in perchlorates, where our DFT code's match a calculation with all the electrons."}, "notes": ["A Bader charge is not an oxidation state: in a salt it's usually smaller, and in an alloy it also counts how the atoms share the space.", "Our own script averages the atoms' charges, and gives any maximum of the density on a bond between two like atoms of a non-metal or metalloid to those atoms.", "The values leave out spin–orbit coupling.", "The remaining notes are on the crystal's structure and ground state.", "Nearly all the compounds of Fr from which the hull is built are copies of like elements' compounds, so a missing competing phase is likelier than usual.", "The gap in r²SCAN+rVV10 is typically 20 to 30% too narrow, by our tests.", "With spin–orbit coupling a gap in r²SCAN+rVV10 is usually too narrow, so it needn't be nearer the real one than the gap without."], "structure": {"cell": {"a": 7.822, "b": 15.209, "c": 6.84}, "sites": [["Fr", "8j", 0.1678, 0.3523, 0], ["Be", "4a", 0, 0, 0.25], ["Te", "8j", 0.1619, 0.0896, 0]], "relaxed_in": "r²SCAN+rVV10", "starting_structure": "a guess, made by putting other elements into another crystal's structure, with its cell estimated from like compounds, by learned potentials and a fit to DFT's volumes"}, "values": {"mean_charges_e": {"Fr": 0.75, "Be": 1.52, "Te": -1.51}, "mean_basin_volumes_Å3": {"Fr": 46.2, "Be": 3.5, "Te": 53.4}}, "ground_state": {"method": "r²SCAN+rVV10", "program": "our DFT code", "energy_above_hull_meV_per_atom": 0, "magnetic_order": "none"}, "run_times": {"this_property": ["Our DFT code, r²SCAN+rVV10 single point with Bader charges (10 atoms, 96 k-points): 76 s on 4 vCPUs (Intel Xeon)."]}}